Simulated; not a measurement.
{"material": "amorphous Si₇₀La₃₀ oxide", "family": "silicate, aluminate and oxynitride glasses", "design": {"Al": 0, "Mg": 0, "Sr": 0, "La": 30, "Y": 0, "Sc": 0, "Ta": 0, "Ti": 0, "nitrogen": 0}, "nominal_atomic_percent": {"Si": 24.56, "La": 10.53, "O": 64.91}, "method": "One small cell of this glass, which a learned potential quenched from the melt. r²SCAN in the DFT code relaxed the atoms without spin, in a cell whose volume the potential had set, and HSE06 was run on the result. A gap lies between a cell's highest filled and lowest empty levels at Γ, so tail and defect states count. The formation energy is from the elements' crystals and O₂ and N₂ molecules, with no correction. The quench is many orders of magnitude faster than any real melt's, and the glass has no hydrogen or pores, so a deposited film may be denser or lighter. This composition may crystallise or unmix when it is really melted.", "check_against_measurements": "None of these values has been checked against measurements.", "atoms_in_the_cell": {"La": 8, "O": 50, "Si": 19}, "shows_crystalline_order": false, "formation_energy_ev_per_atom": -3.173, "r2scan_gap_ev": 4.571, "hse06_gap_ev": 6.008, "relaxation": {"converged": true, "steps": 7, "energy_change_ev": -0.128, "largest_force_left_ev_per_angstrom": 0.024}, "structure_from_the_learned_potential": {"cubic_cell_side_angstrom": 10.491, "positions_angstrom": {"La": [[7.981, 7.822, 7.696], [2.388, 2.218, 9.552], [9.162, 1.466, 1.369], [3.077, 5.331, 1.437], [4.216, 6.262, 8.111], [1.707, 8.704, 6.425], [3.899, 2.509, 6.159], [9.109, 5.059, 2.298]], "O": [[1.135, 8.944, 9.054], [3.615, 10.187, 2.718], [6.019, 7.768, 6.359], [5.724, 1.112, 3.282], [9.716, 4.203, 0.241], [5.636, 9.935, 1.214], [7.532, 0.826, 10.488], [7.907, 8.397, 4.799], [1.684, 8.701, 3.686], [6.279, 6.27, 4.261], [9.038, 9.347, 9.027], [10.245, 5.023, 8.187], [1.878, 2.928, 4.503], [0.289, 0.862, 9.944], [6.679, 6.35, 8.893], [1.012, 6.255, 2.445], [4.352, 3.482, 8.45], [7.432, 5.827, 1.006], [3.522, 0.807, 8.023], [1.951, 6.344, 7.098], [6.768, 2.203, 5.334], [2.606, 0.1, 5.192], [5.359, 3.691, 3.847], [4.884, 5.568, 0.009], [6.699, 3.855, 9.851], [3.798, 8.708, 7.512], [5.517, 0.222, 6.549], [10.025, 9.888, 5.061], [5.657, 9.873, 9.049], [3.809, 5.793, 3.528], [6.566, 2.152, 7.91], [1.795, 2.882, 7.077], [0.161, 6.64, 10.129], [10.065, 7.173, 6.616], [2.772, 7.106, 10.09], [2.518, 2.96, 1.8], [8.206, 0.424, 6.642], [4.579, 4.89, 5.981], [10.482, 3.073, 2.68], [5.116, 1.691, 10.172], [0.229, 0.103, 7.399], [9.754, 8.005, 3.093], [10.105, 2.075, 5.707], [1.082, 8.57, 1.149], [0.276, 4.677, 5.713], [8.531, 10.374, 2.945], [1.721, 4.424, 9.875], [1.311, 0.846, 2.948], [5.614, 8.89, 3.754], [7.713, 2.949, 2.828]], "Si": [[6.355, 7.842, 4.787], [0.417, 5.809, 6.911], [0.808, 7.833, 2.583], [9.754, 0.575, 6.163], [6.477, 2.493, 3.726], [4.988, 5.221, 4.435], [6.489, 5.451, 10.267], [2.322, 10.249, 3.655], [9.002, 9.214, 3.91], [6.81, 1.226, 6.619], [10.43, 10.107, 8.988], [1.342, 7.785, 10.217], [6.043, 0.297, 10.381], [0.204, 5.015, 9.761], [0.849, 3.156, 5.799], [5.223, 10.134, 2.769], [5.693, 2.847, 9.117], [1.47, 2.505, 2.931], [4.578, 10.084, 7.809]]}}, "structure_relaxed_by_dft": {"cubic_cell_side_angstrom": 10.491, "positions_angstrom": {"La": [[8.026, 7.774, 7.71], [2.394, 2.23, 9.634], [9.119, 1.393, 1.405], [3.073, 5.348, 1.448], [4.204, 6.251, 8.184], [1.704, 8.703, 6.444], [3.911, 2.509, 6.179], [9.122, 5.065, 2.27]], "O": [[1.161, 8.968, 9.019], [3.623, 10.2, 2.704], [6.025, 7.767, 6.402], [5.696, 1.13, 3.31], [9.753, 4.258, 0.221], [5.678, 9.943, 1.259], [7.517, 0.827, 10.45], [7.907, 8.344, 4.828], [1.683, 8.7, 3.636], [6.231, 6.286, 4.289], [9.061, 9.35, 9.014], [10.278, 4.978, 8.136], [1.909, 2.924, 4.436], [0.312, 0.86, 9.96], [6.723, 6.318, 8.915], [0.98, 6.284, 2.382], [4.351, 3.502, 8.51], [7.418, 5.821, 1.048], [3.518, 0.8, 8.019], [1.972, 6.341, 7.089], [6.741, 2.211, 5.354], [2.604, 0.079, 5.174], [5.361, 3.706, 3.842], [4.894, 5.553, 0.014], [6.71, 3.837, 9.894], [3.787, 8.704, 7.515], [5.558, 0.184, 6.583], [9.993, 9.875, 5.083], [5.608, 9.864, 9.1], [3.777, 5.776, 3.544], [6.514, 2.157, 7.92], [1.812, 2.914, 7.017], [0.187, 6.659, 10.019], [10.094, 7.149, 6.594], [2.783, 7.155, 10.135], [2.51, 2.92, 1.726], [8.233, 0.487, 6.666], [4.571, 4.873, 5.997], [10.479, 3.054, 2.634], [5.095, 1.684, 10.2], [0.242, 0.141, 7.394], [9.742, 8.034, 3.1], [10.152, 2.064, 5.644], [0.994, 8.594, 1.102], [0.311, 4.684, 5.65], [8.437, 10.354, 3.004], [1.756, 4.443, 9.839], [1.3, 0.828, 2.923], [5.611, 8.916, 3.814], [7.712, 2.921, 2.841]], "Si": [[6.337, 7.84, 4.829], [0.45, 5.793, 6.878], [0.774, 7.857, 2.542], [9.77, 0.592, 6.158], [6.467, 2.503, 3.737], [4.956, 5.22, 4.451], [6.503, 5.439, 10.291], [2.317, 10.241, 3.633], [8.964, 9.202, 3.938], [6.809, 1.235, 6.638], [10.442, 10.122, 8.98], [1.34, 7.808, 10.185], [6.031, 0.298, 10.407], [0.239, 5.03, 9.709], [0.879, 3.163, 5.729], [5.233, 10.143, 2.804], [5.689, 2.847, 9.159], [1.465, 2.487, 2.872], [4.573, 10.074, 7.829]]}}, "run_times": ["a learned potential's quench at 7 K/ps in LAMMPS, 4 melts to a run, 4 runs (399 atoms): 3,820 to 3,888 s each on 4 vCPUs (AMD EPYC).", "a learned potential's quench of 6 small cells in LAMMPS (80 atoms): 193 s on 4 vCPUs (AMD EPYC).", "r²SCAN relaxation, 6 runs (77 to 80 atoms): 24 to 106 s each on 16 vCPUs (AMD EPYC, Intel Xeon).", "r²SCAN single point, 6 runs (77 to 80 atoms): 8 to 18 s each on 16 vCPUs (AMD EPYC, Intel Xeon).", "HSE06 single point, 6 runs (77 to 80 atoms): 41 to 171 s each on 16 vCPUs (AMD EPYC, Intel Xeon)."]}